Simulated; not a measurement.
{"series": "added HF, on amorphous HfO₂ with 6.7 OH per nm²", "what_changes": "the coverage", "about": "These values are gathered from the members' own records, and the series may have further members that aren't given here. A pair of members is compared in the methods that have both. The methods disagree on it if two put it in opposite orders, each by more than any stated margin, and it's otherwise too close to tell if one is within that margin. Signs are counted likewise. A percentage is null where the mean size is within the margin. Agreement between methods doesn't show that they're right.", "quantities": [{"quantity": "the mean energy of HF(g) → HF(surface, split or whole), in eV", "methods_and_checks": ["r²SCAN+rVV10, on the lowest structures that a search on learned potentials and DFT's relaxations found. A mean or a change counts from the starting surface. RPBE, rev-vdW-DF2 and HSE06 are single points on the r²SCAN+rVV10 structures and lattice, and of those only rev-vdW-DF2 has dispersion. The cell keeps the untreated lattice, so a modified layer can be strained. Energies have no zero-point, thermal or spin–orbit terms, and none is a barrier. These values haven't been checked against measurements."], "members": [{"member": "0.8 per nm²", "note": "Back bonds broken in the cell: 2 (2 of them to the starting surface's bridging OH, NHₓ or F). Added atoms that lie beneath a neighbour, other than H on N, O or a halogen: 0. Atoms other than H, N, O, S and halogens that lie over 1.2 Å from the starting places that they best match: 1 Hf (up to 1.2 Å). Still whole: 0 of the 1 HF. New bonds among the surface's own atoms: 3 Hf–O. New bonds to the starting surface's terminal groups aren't counted, though those can take part. Formed, and still on the surface: 1 H₂O (1 bonded to an atom of the surface).", "r²SCAN+rVV10": -1.76, "RPBE": -0.59, "rev-vdW-DF2": -1.48, "HSE06": -1.15}, {"member": "1.7 per nm²", "note": "Back bonds broken in the cell: 3 (2 of them to the starting surface's bridging OH, NHₓ or F). Added atoms that lie beneath a neighbour, other than H on N, O or a halogen: 0. Atoms other than H, N, O, S and halogens that lie over 1.2 Å from the starting places that they best match: 1 Hf (up to 1.5 Å). Still whole: 0 of the 2 HF. New bonds among the surface's own atoms: 2 Hf–O. New bonds to the starting surface's terminal groups aren't counted, though those can take part. Formed, and still on the surface: 1 H₂O (1 bonded to an atom of the surface).", "r²SCAN+rVV10": -1.68, "RPBE": -1.23, "rev-vdW-DF2": -1.53, "HSE06": -1.43}, {"member": "3.3 per nm²", "note": "Back bonds broken in the cell: 6 (4 of them to the starting surface's bridging OH, NHₓ or F). Added atoms that lie beneath a neighbour, other than H on N, O or a halogen: 1. Atoms other than H, N, O, S and halogens that lie over 1.2 Å from the starting places that they best match: 1 Hf (up to 1.9 Å). Still whole: 0 of the 4 HF. New bonds among the surface's own atoms: 3 Hf–O. New bonds to the starting surface's terminal groups aren't counted, though those can take part. Formed, and still on the surface: 3 H₂O (3 bonded to an atom of the surface).", "r²SCAN+rVV10": -1.55, "RPBE": -0.99, "rev-vdW-DF2": -1.37, "HSE06": -1.26}, {"member": "5.0 per nm²", "note": "Back bonds broken in the cell: 6 (4 of them to the starting surface's bridging OH, NHₓ or F). Added atoms that lie beneath a neighbour, other than H on N, O or a halogen: 1. Atoms other than H, N, O, S and halogens that lie over 1.2 Å from the starting places that they best match: 1 Hf (up to 2.0 Å). Still whole: 0 of the 6 HF. New bonds among the surface's own atoms: 3 Hf–O. New bonds to the starting surface's terminal groups aren't counted, though those can take part. Formed, and still on the surface: 4 H₂O (4 bonded to an atom of the surface).", "r²SCAN+rVV10": -1.49, "RPBE": -0.88, "rev-vdW-DF2": -1.3, "HSE06": -1.19}, {"member": "6.7 per nm²", "note": "Back bonds broken in the cell: 8 (8 of them to the starting surface's bridging OH, NHₓ or F). Added atoms that lie beneath a neighbour, other than H on N, O or a halogen: 0. Still whole: 0 of the 8 HF. New bonds among the surface's own atoms: 3 Hf–O. Formed, and still on the surface: 6 H₂O (3 bonded to an atom of the surface).", "r²SCAN+rVV10": -1.45, "RPBE": -0.87, "rev-vdW-DF2": -1.28, "HSE06": -1.17}], "agreement": {"margin": 0.03, "all methods": {"on_each_member's_sign": {"agree": 5, "disagree": 0}, "on_each_pair's_order": {"agree": 5, "disagree": 4, "too_close_to_tell": 1}}, "RPBE against r²SCAN+rVV10": {"on_each_member's_sign": {"agree": 5, "disagree": 0}, "on_each_pair's_order": {"agree": 5, "disagree": 4, "too_close_to_tell": 1}, "mean_difference": 0.674, "mean_absolute_difference_as_percent_of_the_mean_size": 42.5, "mean_absolute_difference_in_changes_between_members_as_percent_of_their_mean_size": 184.0}, "rev-vdW-DF2 against r²SCAN+rVV10": {"on_each_member's_sign": {"agree": 5, "disagree": 0}, "on_each_pair's_order": {"agree": 8, "disagree": 1, "too_close_to_tell": 1}, "mean_difference": 0.194, "mean_absolute_difference_as_percent_of_the_mean_size": 12.2, "mean_absolute_difference_in_changes_between_members_as_percent_of_their_mean_size": 34.6}, "HSE06 against r²SCAN+rVV10": {"on_each_member's_sign": {"agree": 5, "disagree": 0}, "on_each_pair's_order": {"agree": 5, "disagree": 3, "too_close_to_tell": 2}, "mean_difference": 0.346, "mean_absolute_difference_as_percent_of_the_mean_size": 21.8, "mean_absolute_difference_in_changes_between_members_as_percent_of_their_mean_size": 91.4}}}, {"quantity": "the rise of the vacuum level over the slab's inside, in eV", "methods_and_checks": ["r²SCAN+rVV10, on the lowest structures that a search on learned potentials and DFT's relaxations found. A mean or a change counts from the starting surface. RPBE, rev-vdW-DF2 and HSE06 are single points on the r²SCAN+rVV10 structures and lattice, and of those only rev-vdW-DF2 has dispersion. The cell keeps the untreated lattice, so a modified layer can be strained. Energies have no zero-point, thermal or spin–orbit terms, and none is a barrier. These values haven't been checked against measurements. A rebuilt layer's shift of levels depends on the structure that its search ended in, which all the methods share. In 76 such layers a second search moved it by a mean 22% (0.24 eV) in r²SCAN+rVV10, and by up to 2 eV, with a change of sign. It moved 78 plain overlayers' shifts by a mean 4%, and seven of those by 0.05 to 0.5 eV."], "members": [{"member": "0.8 per nm²", "r²SCAN+rVV10": 0.1, "RPBE": 0.08, "rev-vdW-DF2": 0.1, "HSE06": 0.11}, {"member": "1.7 per nm²", "r²SCAN+rVV10": 0.33, "RPBE": 0.32, "rev-vdW-DF2": 0.32, "HSE06": 0.34}, {"member": "3.3 per nm²", "r²SCAN+rVV10": 0.48, "RPBE": 0.46, "rev-vdW-DF2": 0.47, "HSE06": 0.49}, {"member": "5.0 per nm²", "r²SCAN+rVV10": 0.6, "RPBE": 0.57, "rev-vdW-DF2": 0.57, "HSE06": 0.65}, {"member": "6.7 per nm²", "r²SCAN+rVV10": 0.86, "RPBE": 0.82, "rev-vdW-DF2": 0.8, "HSE06": 0.94}], "agreement": {"margin": 0.03, "all methods": {"on_each_member's_sign": {"agree": 5, "disagree": 0}, "on_each_pair's_order": {"agree": 10, "disagree": 0}}, "RPBE against r²SCAN+rVV10": {"on_each_member's_sign": {"agree": 5, "disagree": 0}, "on_each_pair's_order": {"agree": 10, "disagree": 0}, "mean_difference": -0.024, "mean_absolute_difference_as_percent_of_the_mean_size": 5.1, "mean_absolute_difference_in_changes_between_members_as_percent_of_their_mean_size": 3.9}, "rev-vdW-DF2 against r²SCAN+rVV10": {"on_each_member's_sign": {"agree": 5, "disagree": 0}, "on_each_pair's_order": {"agree": 10, "disagree": 0}, "mean_difference": -0.022, "mean_absolute_difference_as_percent_of_the_mean_size": 4.6, "mean_absolute_difference_in_changes_between_members_as_percent_of_their_mean_size": 7.8}, "HSE06 against r²SCAN+rVV10": {"on_each_member's_sign": {"agree": 5, "disagree": 0}, "on_each_pair's_order": {"agree": 10, "disagree": 0}, "mean_difference": 0.032, "mean_absolute_difference_as_percent_of_the_mean_size": 6.8, "mean_absolute_difference_in_changes_between_members_as_percent_of_their_mean_size": 10.1}}}, {"quantity": "the energy to take off H₂O(g), in eV", "methods_and_checks": ["r²SCAN+rVV10. Each value is one local removal from the lowest structure that a search found, with ligands from within 5 Å. What stays behind was only relaxed, so a value is an upper bound, and can jump by several eV between members with the atom that was within reach and how well its hole heals. All the methods share those structures, so their agreement doesn't make such a jump a trend in etching. None has been checked against a measurement. RPBE, rev-vdW-DF2 and HSE06 are single points on the r²SCAN+rVV10 structures and lattice, and of those only rev-vdW-DF2 has dispersion. The cell keeps the untreated lattice, so a modified layer can be strained. Energies have no zero-point, thermal or spin–orbit terms, and none is a barrier."], "members": [{"member": "0.8 per nm²", "note": "Bonds cut: 2 Hf–O and 1 O–H. It had 1 of its 2 ligands, and took 1 from other atoms. With the rest in its lowest known form it would be 1.01 eV in r²SCAN+rVV10.", "r²SCAN+rVV10": 1.53, "RPBE": 0.71, "rev-vdW-DF2": 1.31, "HSE06": 1.19}, {"member": "1.7 per nm²", "note": "Bonds cut: 1 Hf–O and 1 O–H. It had 1 of its 2 ligands, and took 1 from other atoms.", "r²SCAN+rVV10": 1.61, "RPBE": 0.96, "rev-vdW-DF2": 1.44, "HSE06": 1.4}, {"member": "3.3 per nm²", "note": "Bonds cut: 1 Hf–O. It had 2 of its 2 ligands already.", "r²SCAN+rVV10": 0.95, "RPBE": 0.36, "rev-vdW-DF2": 0.82, "HSE06": 0.65}, {"member": "5.0 per nm²", "note": "Bonds cut: 1 Hf–O. It had 2 of its 2 ligands already.", "r²SCAN+rVV10": 0.89, "RPBE": 0.15, "rev-vdW-DF2": 0.72, "HSE06": 0.52}, {"member": "6.7 per nm²", "note": "Bonds cut: none. It had 2 of its 2 ligands already.", "r²SCAN+rVV10": 0.89, "RPBE": 0.44, "rev-vdW-DF2": 0.83, "HSE06": 0.68}], "agreement": {"margin": 0.03, "all methods": {"on_each_member's_sign": {"agree": 5, "disagree": 0}, "on_each_pair's_order": {"agree": 8, "disagree": 1, "too_close_to_tell": 1}}, "RPBE against r²SCAN+rVV10": {"on_each_member's_sign": {"agree": 5, "disagree": 0}, "on_each_pair's_order": {"agree": 8, "disagree": 1, "too_close_to_tell": 1}, "mean_difference": -0.65, "mean_absolute_difference_as_percent_of_the_mean_size": 55.4, "mean_absolute_difference_in_changes_between_members_as_percent_of_their_mean_size": 42.8}, "rev-vdW-DF2 against r²SCAN+rVV10": {"on_each_member's_sign": {"agree": 5, "disagree": 0}, "on_each_pair's_order": {"agree": 8, "disagree": 0, "too_close_to_tell": 2}, "mean_difference": -0.15, "mean_absolute_difference_as_percent_of_the_mean_size": 12.8, "mean_absolute_difference_in_changes_between_members_as_percent_of_their_mean_size": 17.3}, "HSE06 against r²SCAN+rVV10": {"on_each_member's_sign": {"agree": 5, "disagree": 0}, "on_each_pair's_order": {"agree": 8, "disagree": 0, "too_close_to_tell": 2}, "mean_difference": -0.286, "mean_absolute_difference_as_percent_of_the_mean_size": 24.4, "mean_absolute_difference_in_changes_between_members_as_percent_of_their_mean_size": 21.6}}}, {"quantity": "the energy to take off HfF₄(g), in eV", "methods_and_checks": ["r²SCAN+rVV10. Each value is one local removal from the lowest structure that a search found, with ligands from within 5 Å. What stays behind was only relaxed, so a value is an upper bound, and can jump by several eV between members with the atom that was within reach and how well its hole heals. All the methods share those structures, so their agreement doesn't make such a jump a trend in etching. None has been checked against a measurement. RPBE, rev-vdW-DF2 and HSE06 are single points on the r²SCAN+rVV10 structures and lattice, and of those only rev-vdW-DF2 has dispersion. The cell keeps the untreated lattice, so a modified layer can be strained. Energies have no zero-point, thermal or spin–orbit terms, and none is a barrier."], "members": [{"member": "3.3 per nm²", "note": "Bonds cut: 5 Hf–O and 3 Hf–F. It had 2 of its 4 ligands, and took 2 from other atoms.", "r²SCAN+rVV10": 5.24, "RPBE": 2.54, "rev-vdW-DF2": 4.37, "HSE06": 4.16}, {"member": "5.0 per nm²", "note": "Bonds cut: 2 Hf–F and 4 Hf–O. It had 3 of its 4 ligands, and took 1 from other atoms.", "r²SCAN+rVV10": 3.94, "RPBE": 1.53, "rev-vdW-DF2": 3.17, "HSE06": 2.94}, {"member": "6.7 per nm²", "note": "Bonds cut: 5 Hf–O and 4 Hf–F. It had 1 of its 4 ligands, and took 3 from other atoms.", "r²SCAN+rVV10": 6.4, "RPBE": 3.04, "rev-vdW-DF2": 5.43, "HSE06": 4.98}], "agreement": {"margin": 0.03, "all methods": {"on_each_member's_sign": {"agree": 3, "disagree": 0}, "on_each_pair's_order": {"agree": 3, "disagree": 0}}, "RPBE against r²SCAN+rVV10": {"on_each_member's_sign": {"agree": 3, "disagree": 0}, "on_each_pair's_order": {"agree": 3, "disagree": 0}, "mean_difference": -2.82, "mean_absolute_difference_as_percent_of_the_mean_size": 54.4, "mean_absolute_difference_in_changes_between_members_as_percent_of_their_mean_size": 38.6}, "rev-vdW-DF2 against r²SCAN+rVV10": {"on_each_member's_sign": {"agree": 3, "disagree": 0}, "on_each_pair's_order": {"agree": 3, "disagree": 0}, "mean_difference": -0.87, "mean_absolute_difference_as_percent_of_the_mean_size": 16.8, "mean_absolute_difference_in_changes_between_members_as_percent_of_their_mean_size": 8.1}, "HSE06 against r²SCAN+rVV10": {"on_each_member's_sign": {"agree": 3, "disagree": 0}, "on_each_pair's_order": {"agree": 3, "disagree": 0}, "mean_difference": -1.17, "mean_absolute_difference_as_percent_of_the_mean_size": 22.5, "mean_absolute_difference_in_changes_between_members_as_percent_of_their_mean_size": 17.1}}}]}